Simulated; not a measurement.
{"series": "Ir clusters on bare AlN(10-10)", "what_changes": "the number of atoms", "about": "These values are gathered from the members' own records, and the series may have further members that aren't given here. A pair of members is compared in the methods that have both. The methods disagree on it if two put it in opposite orders, each by more than any stated margin, and it's otherwise too close to tell if one is within that margin. Signs are counted likewise. A percentage is null where the mean size is within the margin. Agreement between methods doesn't show that they're right.", "quantities": [{"quantity": "heaped less flat, for the whole cluster (positive if flat is lower), in eV", "methods_and_checks": ["Slab DFT in our DFT code, on the lowest flat and heaped clusters that a search with learned potentials and DFT found. Each semilocal method relaxed those, and any hybrid's or VASP's values are single points. A positive binding is a gain. One that breaks or much stretches a bond of the slab counts as reacted, and is used only where no other was found, or where most clusters react. A cluster is heaped if an atom sits on top of others, or stands over 1.2 Å above one and clearly further from the slab, so an upright one counts. Any other is called flat, and can be tilted, puckered or even three-dimensional. Either may be a saddle. This method missed our own marks against measurements. In r²SCAN+rVV10, dimers' binding on metals had a median error of 47% (0.09 eV; always guessing the measured median gives 34%), too strong in 6 of 14, with the right sign in 10 of 11 changes over 0.1 eV. Lone atoms' binding, nearly all on metals, had a median error of 26% (0.53 eV; always guessing the measured median gives 15%), too strong in 21 of 26, with the right sign in 48 of 62 changes over 0.1 eV. Whether the flat cluster of six is the lower gave the observed wetting in 50 of 59 pairs, and wrongly said 'wets' in 9 and 'does not wet' in 0, while guessing that metals alone are wetted gets 50. No nitride, silica or passivated face was among these. The search can miss a form's lowest cluster, and the slab, its mesh or a sheet's cell can be too small. A search of twice the effort from another seed, on 25 random pairs whose surface mostly stays intact, ended over 0.1 eV lower for 8 of 129 structures and as much higher for 1 (by at most 1.2 eV, or 11% of that one's binding against free atoms). It found 6 forms that the first hadn't, and missed 3. With a denser mesh (and a metal one layer thicker) or a wider sheet, the binding per atom of 12 clusters of four against free atoms moved by at most 0.09 eV (2%). Heaped less flat moved by at most 0.11 eV (10% of its mean size), but for one case whose new search missed the lowest heap, by 2.0 eV."], "members": [{"member": "2 atoms", "r²SCAN+rVV10": 1.63, "PBEsol": 1.69, "rev-vdW-DF2": 1.63, "HSE06+D3(BJ)": 1.7}, {"member": "3 atoms", "r²SCAN+rVV10": 1.13, "PBEsol": 1.51, "rev-vdW-DF2": 1.38}, {"member": "4 atoms", "note": "Its flat form's atoms differ in height by 0.8 Å, so that form isn't a level layer. Its own record lists doubts.", "r²SCAN+rVV10": 0.63, "PBEsol": 0.46, "rev-vdW-DF2": 0.54, "HSE06+D3(BJ)": 0.67}, {"member": "5 atoms", "note": "Its own record lists doubts.", "r²SCAN+rVV10": 0.0, "PBEsol": -0.33, "rev-vdW-DF2": -0.31}, {"member": "6 atoms", "note": "Its flat form's atoms differ in height by 1.0 Å, so that form isn't a level layer. Its own record lists doubts.", "r²SCAN+rVV10": 0.77, "PBEsol": 0.78, "rev-vdW-DF2": 0.91, "HSE06+D3(BJ)": 0.52}], "agreement": {"margin": 0.05, "all methods": {"on_each_member's_sign": {"agree": 4, "disagree": 0, "too_close_to_tell": 1}, "on_each_pair's_order": {"agree": 9, "disagree": 1}}, "PBEsol against r²SCAN+rVV10": {"on_each_member's_sign": {"agree": 4, "disagree": 0, "too_close_to_tell": 1}, "on_each_pair's_order": {"agree": 10, "disagree": 0}, "mean_difference": -0.01, "mean_absolute_difference_as_percent_of_the_mean_size": 22.8, "mean_absolute_difference_in_changes_between_members_as_percent_of_their_mean_size": 43.9}, "rev-vdW-DF2 against r²SCAN+rVV10": {"on_each_member's_sign": {"agree": 4, "disagree": 0, "too_close_to_tell": 1}, "on_each_pair's_order": {"agree": 10, "disagree": 0}, "mean_difference": -0.002, "mean_absolute_difference_as_percent_of_the_mean_size": 19.0, "mean_absolute_difference_in_changes_between_members_as_percent_of_their_mean_size": 35.9}, "HSE06+D3(BJ) against r²SCAN+rVV10": {"on_each_member's_sign": {"agree": 3, "disagree": 0}, "on_each_pair's_order": {"agree": 2, "disagree": 1}, "mean_difference": -0.0467, "mean_absolute_difference_as_percent_of_the_mean_size": 11.9, "mean_absolute_difference_in_changes_between_members_as_percent_of_their_mean_size": 32.0}}}, {"quantity": "binding of the last atom, against a lone adatom, in eV", "methods_and_checks": ["Slab DFT in our DFT code, on the lowest flat and heaped clusters that a search with learned potentials and DFT found. Each semilocal method relaxed those, and any hybrid's or VASP's values are single points. A positive binding is a gain. One that breaks or much stretches a bond of the slab counts as reacted, and is used only where no other was found, or where most clusters react. A cluster is heaped if an atom sits on top of others, or stands over 1.2 Å above one and clearly further from the slab, so an upright one counts. Any other is called flat, and can be tilted, puckered or even three-dimensional. Either may be a saddle. This method missed our own marks against measurements. In r²SCAN+rVV10, dimers' binding on metals had a median error of 47% (0.09 eV; always guessing the measured median gives 34%), too strong in 6 of 14, with the right sign in 10 of 11 changes over 0.1 eV. Lone atoms' binding, nearly all on metals, had a median error of 26% (0.53 eV; always guessing the measured median gives 15%), too strong in 21 of 26, with the right sign in 48 of 62 changes over 0.1 eV. Whether the flat cluster of six is the lower gave the observed wetting in 50 of 59 pairs, and wrongly said 'wets' in 9 and 'does not wet' in 0, while guessing that metals alone are wetted gets 50. No nitride, silica or passivated face was among these. The search can miss a form's lowest cluster, and the slab, its mesh or a sheet's cell can be too small. A search of twice the effort from another seed, on 25 random pairs whose surface mostly stays intact, ended over 0.1 eV lower for 8 of 129 structures and as much higher for 1 (by at most 1.2 eV, or 11% of that one's binding against free atoms). It found 6 forms that the first hadn't, and missed 3. With a denser mesh (and a metal one layer thicker) or a wider sheet, the binding per atom of 12 clusters of four against free atoms moved by at most 0.09 eV (2%). Heaped less flat moved by at most 0.11 eV (10% of its mean size), but for one case whose new search missed the lowest heap, by 2.0 eV."], "members": [{"member": "2 atoms", "r²SCAN+rVV10": 2.03, "PBEsol": 2.0, "rev-vdW-DF2": 2.11, "HSE06+D3(BJ)": 1.79}, {"member": "3 atoms", "r²SCAN+rVV10": 2.24, "PBEsol": 2.42, "rev-vdW-DF2": 2.31}, {"member": "4 atoms", "note": "Its flat form's atoms differ in height by 0.8 Å, so that form isn't a level layer. Its own record lists doubts.", "r²SCAN+rVV10": 1.88, "PBEsol": 1.79, "rev-vdW-DF2": 1.75}, {"member": "5 atoms", "note": "Its own record lists doubts.", "r²SCAN+rVV10": 2.0, "PBEsol": 2.35, "rev-vdW-DF2": 2.16}, {"member": "6 atoms", "note": "Its flat form's atoms differ in height by 1.0 Å, so that form isn't a level layer. Its own record lists doubts.", "r²SCAN+rVV10": 2.81, "PBEsol": 2.96, "rev-vdW-DF2": 3.0}], "agreement": {"margin": 0.05, "all methods": {"on_each_member's_sign": {"agree": 5, "disagree": 0}, "on_each_pair's_order": {"agree": 9, "disagree": 0, "too_close_to_tell": 1}}, "PBEsol against r²SCAN+rVV10": {"on_each_member's_sign": {"agree": 5, "disagree": 0}, "on_each_pair's_order": {"agree": 9, "disagree": 0, "too_close_to_tell": 1}, "mean_difference": 0.112, "mean_absolute_difference_as_percent_of_the_mean_size": 7.3, "mean_absolute_difference_in_changes_between_members_as_percent_of_their_mean_size": 51.9}, "rev-vdW-DF2 against r²SCAN+rVV10": {"on_each_member's_sign": {"agree": 5, "disagree": 0}, "on_each_pair's_order": {"agree": 9, "disagree": 0, "too_close_to_tell": 1}, "mean_difference": 0.074, "mean_absolute_difference_as_percent_of_the_mean_size": 5.7, "mean_absolute_difference_in_changes_between_members_as_percent_of_their_mean_size": 34.8}}}, {"quantity": "energy per atom over the bulk metal, in eV", "methods_and_checks": ["Slab DFT in our DFT code, on the lowest flat and heaped clusters that a search with learned potentials and DFT found. Each semilocal method relaxed those, and any hybrid's or VASP's values are single points. A positive binding is a gain. One that breaks or much stretches a bond of the slab counts as reacted, and is used only where no other was found, or where most clusters react. A cluster is heaped if an atom sits on top of others, or stands over 1.2 Å above one and clearly further from the slab, so an upright one counts. Any other is called flat, and can be tilted, puckered or even three-dimensional. Either may be a saddle. This method missed our own marks against measurements. In r²SCAN+rVV10, dimers' binding on metals had a median error of 47% (0.09 eV; always guessing the measured median gives 34%), too strong in 6 of 14, with the right sign in 10 of 11 changes over 0.1 eV. Lone atoms' binding, nearly all on metals, had a median error of 26% (0.53 eV; always guessing the measured median gives 15%), too strong in 21 of 26, with the right sign in 48 of 62 changes over 0.1 eV. Whether the flat cluster of six is the lower gave the observed wetting in 50 of 59 pairs, and wrongly said 'wets' in 9 and 'does not wet' in 0, while guessing that metals alone are wetted gets 50. No nitride, silica or passivated face was among these. The search can miss a form's lowest cluster, and the slab, its mesh or a sheet's cell can be too small. A search of twice the effort from another seed, on 25 random pairs whose surface mostly stays intact, ended over 0.1 eV lower for 8 of 129 structures and as much higher for 1 (by at most 1.2 eV, or 11% of that one's binding against free atoms). It found 6 forms that the first hadn't, and missed 3. With a denser mesh (and a metal one layer thicker) or a wider sheet, the binding per atom of 12 clusters of four against free atoms moved by at most 0.09 eV (2%). Heaped less flat moved by at most 0.11 eV (10% of its mean size), but for one case whose new search missed the lowest heap, by 2.0 eV."], "members": [{"member": "2 atoms", "r²SCAN+rVV10": 2.72, "PBEsol": 2.86, "rev-vdW-DF2": 2.61}, {"member": "3 atoms", "r²SCAN+rVV10": 2.31, "PBEsol": 2.39, "rev-vdW-DF2": 2.19}, {"member": "4 atoms", "note": "Its flat form's atoms differ in height by 0.8 Å, so that form isn't a level layer. Its own record lists doubts.", "r²SCAN+rVV10": 2.2, "PBEsol": 2.31, "rev-vdW-DF2": 2.12}, {"member": "5 atoms", "note": "Its own record lists doubts.", "r²SCAN+rVV10": 2.11, "PBEsol": 2.15, "rev-vdW-DF2": 2.0}, {"member": "6 atoms", "note": "Its flat form's atoms differ in height by 1.0 Å, so that form isn't a level layer. Its own record lists doubts.", "r²SCAN+rVV10": 1.91, "PBEsol": 1.94, "rev-vdW-DF2": 1.78}], "agreement": {"margin": 0.04, "all methods": {"on_each_member's_sign": {"agree": 5, "disagree": 0}, "on_each_pair's_order": {"agree": 10, "disagree": 0}}, "PBEsol against r²SCAN+rVV10": {"on_each_member's_sign": {"agree": 5, "disagree": 0}, "on_each_pair's_order": {"agree": 10, "disagree": 0}, "mean_difference": 0.08, "mean_absolute_difference_as_percent_of_the_mean_size": 3.6, "mean_absolute_difference_in_changes_between_members_as_percent_of_their_mean_size": 15.9}, "rev-vdW-DF2 against r²SCAN+rVV10": {"on_each_member's_sign": {"agree": 5, "disagree": 0}, "on_each_pair's_order": {"agree": 10, "disagree": 0}, "mean_difference": -0.11, "mean_absolute_difference_as_percent_of_the_mean_size": 4.9, "mean_absolute_difference_in_changes_between_members_as_percent_of_their_mean_size": 6.0}}}]}